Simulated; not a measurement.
{"property": "how strain changes a point defect's energies", "host": "bixbyite In2O3", "formula": "In2O3", "defect": "Sc on a site of In", "symbol": "Sc_In", "method": "Plane-wave PAW DFT, in a supercell of 160 sites with one k-point away from Γ, Gaussian smearing of 0.01 eV and no symmetry, at 0 K and without vibrations, dispersion or spin–orbit coupling. Each charge starts from its own lowest site, structure and spin, which a search of many sites, rebonded shapes and random moves had found in r²SCAN and HSE06, without strain. HSE06 relaxed the atoms to 0.005 eV/Å without strain, and to 0.01 at each strain of the series. DD-r²SCAN, r²SCAN and HSEsol each moved the atoms again, without strain. Each method has its own lattice and elastic constants, and its cutoff's middle is 510 eV in HSE06, 570 eV in DD-r²SCAN, 570 eV in r²SCAN and 570 eV in HSEsol. DD-r²SCAN is a dielectric-dependent global hybrid on r²SCAN, whose 23.2% of exact exchange is the inverse of r²SCAN's optical permittivity. Each relaxed cell was searched for lower electronic states, with an open shell's net spin held. A strained one starts from the unstrained structure and magnetic order, so another form may come lower under strain. Dipoles come from the stress less the perfect supercell's, averaged over the defect's own symmetry. Charged formation energies have Kumagai and Oba's correction, with r²SCAN's static permittivity and its slope in the strain. Their dipoles take the band edge's own slope, in place of the program's estimated offset.", "known_error": "Against measurements, and as a share of their mean size, HSE06 missed the volumes of 12 dopants in Si, Ge, GaAs and diamond by 20% on average, the pressure shifts of 16 levels in Si, Ge, GaAs and InP by 19%, and the traceless dipoles of 6 defects in Si and diamond by 26%, with every clear sign right. Most of those levels' shifts are largely the band's own. No other host was checked, and so no oxide or nitride.", "definitions": "Strain and stress are positive in tension. The conventional cell's a lies along x and its b in the plane of x and y, and tensors are listed as xx, yy, zz, yz, xz and xy. The elastic dipole is minus the formation energy's slope in the strain, with the atoms' chemical potentials fixed. The relaxation volume is that energy's slope in the pressure, where 1 Å³ is 6.24 meV/GPa. It's the crystal's change of volume at a fixed number of sites. An atom's listed neighbours are only its nearest, and may leave out bonds that are over about a tenth longer. A charged defect's values depend on where its electrons go, and have the Fermi level tied to the valence band's top unless they name the conduction band. Where a strain splits either edge, dipoles and slopes take its mean, while the series takes the highest valence state and the lowest conduction one. Under biaxial strain the crystal is a film on the named plane with a free face, and under uniaxial stress a bar along the named direction with free sides, both by linear elasticity. Slopes are for the printed orientation under each equivalent plane or direction. The series takes at each sign the one that lowers the energy most, as if the defect could turn. Each charge is oriented and turned by itself, so the difference of two charges' printed slopes needn't be a level's. The values hold only for the printed form and its copies under the host's symmetry. Any form on an unlike site or along an unlike bond wasn't strained, though it can lie close in energy and have slopes of the other sign.", "notes": ["All the methods share a supercell and k-point that needn't have the host's symmetry. Where an unpaired electron has nearly equal orbitals to choose from, that can pick one or turn the dipole.", "r²SCAN has no value for the charge +1, since a carrier spread over the supercell.", "At a biaxial strain of +2% in HSE06, the charge +1 may have changed its form, as an atom moved 0.23 Å and its spin moved."], "host_crystal": {"space_group": "Ia-3", "a_b_c_Å": {"HSE06": [10.139, 10.139, 10.139], "DD-r²SCAN": [10.079, 10.079, 10.079], "r²SCAN": [10.157, 10.157, 10.157], "HSEsol": [10.058, 10.058, 10.058]}, "volume_per_atom_Å3": {"HSE06": 13.03, "DD-r²SCAN": 12.8, "r²SCAN": 13.1, "HSEsol": 12.72}, "bulk_modulus_GPa": {"HSE06": 171, "DD-r²SCAN": 186, "r²SCAN": 169, "HSEsol": 183}, "elastic_constants_in_HSE06_GPa": {"C11": 260, "C12": 127, "C44": 67}, "band_gap_eV": {"HSE06": 2.64, "DD-r²SCAN": 3.67, "r²SCAN": 1.67, "HSEsol": 2.68}, "gap_under_pressure_meV_per_GPa": {"HSE06": 37.1, "DD-r²SCAN": 35.6, "r²SCAN": 33.7, "HSEsol": 34.7}, "dipole_to_add_per_unit_charge_for_the_conduction_band_in_HSE06_eV": [6.3, 6.3, 6.3, 0.0, 0.0, 0.0]}, "states": [{"charge": 1, "net_spin_μB": 1, "structure_in_HSE06": {"point_group_within_0.04_Å": "1", "in_words": "One Sc has 6 O at 2.05 to 2.20 Å, and lies on a site of In, which in the perfect crystal has 6 neighbours at a mean 2.19 Å. The largest moments, in μB, are 0.69 on O and 0.11 on O.", "nearest_atoms_Å": ["Sc 0.00 0.00 0.00", "O 0.87 -1.46 1.15", "O -1.02 -1.47 -1.04", "O 1.23 0.80 -1.48", "O -1.49 1.24 -0.97", "O -1.33 0.62 1.63", "O 1.30 1.26 1.24"]}, "Bader_charges_and_volumes_in_HSE06": "Sc +2.17 e and 8.6 Å³; the perfect host's In +1.97 e and 12.1 Å³; the perfect host's O -1.32 e and 13.6 Å³", "elastic_dipole_eV": {"HSE06": [1.1, -0.9, -2.0, 1.0, 0.2, -0.2], "DD-r²SCAN": [1.6, -0.4, -1.2, 0.7, 0.2, -0.3], "HSEsol": [0.7, -0.3, -3.0, 1.1, -0.1, 0.1]}, "relaxation_volume_Å3": {"HSE06": -0.6, "DD-r²SCAN": 0.0, "HSEsol": -0.8}, "relaxation_volume_with_the_Fermi_level_at_the_conduction_band_Å3": {"HSE06": 5.4, "DD-r²SCAN": 5.7, "HSEsol": 4.8}, "slopes_of_the_formation_energy": {"meV_per_%_of_biaxial_strain": {"(0 0 1)": {"HSE06": -22, "DD-r²SCAN": -24, "HSEsol": -34}, "(0 1 0)": {"HSE06": 1, "DD-r²SCAN": -7, "HSEsol": 19}, "(1 0 0)": {"HSE06": 40, "DD-r²SCAN": 32, "HSEsol": 40}}, "meV_per_%_of_strain_under_uniaxial_stress": {"[1 1 0]": {"HSE06": -5, "DD-r²SCAN": -4, "HSEsol": -13}, "[1 -1 0]": {"HSE06": -9, "DD-r²SCAN": -12, "HSEsol": -10}, "[1 0 -1]": {"HSE06": 2, "DD-r²SCAN": 0, "HSEsol": 5}, "[1 0 1]": {"HSE06": -2, "DD-r²SCAN": -5, "HSEsol": 8}, "[0 1 -1]": {"HSE06": 26, "DD-r²SCAN": 20, "HSEsol": 29}, "[0 1 1]": {"HSE06": 1, "DD-r²SCAN": 2, "HSEsol": -1}}}}, {"charge": 0, "net_spin_μB": 0, "structure_in_HSE06": {"point_group_within_0.1_Å": "2", "in_words": "One Sc has 6 O at 2.09 to 2.19 Å, and lies on a site of In, which in the perfect crystal has 6 neighbours at a mean 2.19 Å.", "nearest_atoms_Å": ["Sc 0.00 0.00 0.00", "O -0.94 -1.52 -1.09", "O 0.94 -1.52 1.09", "O -1.31 0.73 1.52", "O 1.31 0.73 -1.52", "O -1.40 1.20 -1.18", "O 1.40 1.20 1.18"]}, "Bader_charges_and_volumes_in_HSE06": "Sc +2.17 e and 8.7 Å³", "elastic_dipole_eV": {"HSE06": [-3.1, -2.9, -2.8, 0.0, 0.1, 0.0], "DD-r²SCAN": [-2.9, -2.7, -2.6, 0.0, 0.1, 0.0], "r²SCAN": [-3.2, -2.9, -2.8, 0.0, 0.2, 0.0], "HSEsol": [-3.1, -2.9, -2.8, 0.0, 0.1, 0.0]}, "relaxation_volume_Å3": {"HSE06": -2.7, "DD-r²SCAN": -2.4, "r²SCAN": -2.8, "HSEsol": -2.6}, "slopes_of_the_formation_energy": {"meV_per_%_of_biaxial_strain": {"(0 0 1)": {"HSE06": 33, "DD-r²SCAN": 30, "r²SCAN": 33, "HSEsol": 32}, "(0 1 0)": {"HSE06": 30, "DD-r²SCAN": 28, "r²SCAN": 31, "HSEsol": 30}, "(1 0 0)": {"HSE06": 26, "DD-r²SCAN": 24, "r²SCAN": 26, "HSEsol": 25}}, "meV_per_%_of_strain_under_uniaxial_stress": {"[1 1 0], [1 -1 0]": {"HSE06": 11, "DD-r²SCAN": 10, "r²SCAN": 11, "HSEsol": 11}, "[1 0 -1]": {"HSE06": 12, "DD-r²SCAN": 11, "r²SCAN": 13, "HSEsol": 12}, "[1 0 1], [0 1 -1], [0 1 1]": {"HSE06": 9, "DD-r²SCAN": 8, "r²SCAN": 9, "HSEsol": 9}}}}], "levels": [{"transition": "(+1/0)", "above_the_valence_band_eV": {"HSE06": 0.16, "DD-r²SCAN": 0.62, "HSEsol": 0.08}, "growth_of_its_distance_from_the_valence_band_meV_per_GPa": {"HSE06": -13, "DD-r²SCAN": -15, "HSEsol": -11}, "growth_of_its_distance_from_the_conduction_band_meV_per_GPa": {"HSE06": 51, "DD-r²SCAN": 50, "HSEsol": 46}}], "agreement_of_the_methods": "Each of the defect's volumes and slopes has 3 to 4 methods. Of the 17 that aren't close to zero, they differ on the sign of 1 (the biaxial slope for the charge +1 on (0 1 0)), and their range is a median 17% of the largest size. They agree on the order of the charges' volumes.", "series_in_HSE06": {"hydrostatic_pressure": {"volume_change_%": [-1.5, 0.0, 1.5], "pressure_GPa": [2.66, 0.0, -2.47], "band_gap_eV": [2.734, 2.637, 2.543], "charge_+1": {"change_in_formation_energy_meV": [-12, 0, 9], "the_same_at_the_conduction_band_meV": [84, 0, -85], "mean_distance_from_Sc_to_its_6_nearest_O_Å": [2.118, 2.127, 2.136]}, "charge_0": {"change_in_formation_energy_meV": [-45, 0, 43], "mean_distance_from_Sc_to_its_6_nearest_O_Å": [2.131, 2.141, 2.151]}, "(+1/0)_above_the_valence_band_eV": [0.13, 0.162, 0.196]}, "biaxial_strain_on_(0 0 1)_unless_another_is_named": {"strain_%": [-2.0, -1.0, 0.0, 1.0, 2.0], "stress_GPa": [-5.54, -2.7, 0.0, 2.56, 4.99], "volume_change_per_unit_strain": 1.02, "band_gap_eV": [2.72, 2.685, 2.637, 2.558, 2.467], "rise_of_the_valence_top_beyond_its_mean_slope_meV": [38, 15, 0, 13, 33], "charge_+1": {"plane": ["(1 0 0)", "(1 0 0)", null, "(0 0 1)", "(0 0 1)"], "change_in_formation_energy_meV": [-102, -44, 0, -13, -36], "the_same_at_the_conduction_band_meV": [-19, 4, 0, -92, -207], "mean_distance_from_Sc_to_its_6_nearest_O_Å": [2.123, 2.126, 2.127, 2.131, 2.134]}, "charge_0": {"plane": ["(0 0 1)", "(0 0 1)", null, "(1 0 0)", "(1 0 0)"], "change_in_formation_energy_meV": [-67, -33, 0, 26, 51], "mean_distance_from_Sc_to_its_6_nearest_O_Å": [2.127, 2.134, 2.141, 2.148, 2.155]}, "(+1/0)_above_the_valence_band_eV": [0.197, 0.173, 0.162, 0.201, 0.249]}, "uniaxial_stress_along_[1 1 0]_unless_another_is_named": {"strain_%": [-1.0, 0.0, 1.0], "stress_GPa": [-1.81, 0.0, 1.74], "volume_change_per_unit_strain": 0.35, "band_gap_eV": [2.654, 2.637, 2.612], "rise_of_the_valence_top_beyond_its_mean_slope_meV": [5, 0, 3], "charge_+1": {"direction": ["[0 1 -1]", null, "[1 -1 0]"], "change_in_formation_energy_meV": [-29, 0, -7], "the_same_at_the_conduction_band_meV": [-13, 0, -32], "mean_distance_from_Sc_to_its_6_nearest_O_Å": [2.128, 2.127, 2.129]}, "charge_0": {"direction": ["[1 0 -1]", null, "[1 0 1]"], "change_in_formation_energy_meV": [-12, 0, 8], "mean_distance_from_Sc_to_its_6_nearest_O_Å": [2.139, 2.141, 2.144]}, "(+1/0)_above_the_valence_band_eV": [0.179, 0.162, 0.177]}}, "run_times": ["HSE06 relaxation and search for lower states of the perfect supercell, in the DFT code (160 atoms): 33 s on one H200.", "HSE06 relaxation and search for lower states, in the DFT code, 2 runs (160 atoms): 35 to 48 s each on one H100.", "HSE06 relaxations and searches for lower states under strain of the perfect supercell, in the DFT code (160 atoms): 53 s on one H100.", "HSE06 relaxations and searches for lower states under strain of the perfect supercell, in the DFT code, 6 runs (160 atoms): 51 to 116 s each on one H200.", "HSE06 relaxations and searches for lower states under strain, in the DFT code, 2 runs (160 atoms): 255 to 327 s each on one H100.", "DD-r²SCAN relaxation and search for lower states of the perfect supercell, in the DFT code (160 atoms): 50 s on one H100.", "DD-r²SCAN relaxation and search for lower states, in the DFT code, 2 runs (160 atoms): 45 to 92 s each on one H100.", "r²SCAN relaxation and search for lower states of the perfect supercell, in the DFT code (160 atoms): 91 s on 16 vCPUs (AMD EPYC).", "r²SCAN relaxation and search for lower states, in the DFT code, 2 runs (160 atoms): 129 to 289 s each on 16 vCPUs (AMD EPYC, Intel Xeon).", "HSEsol relaxation and search for lower states of the perfect supercell, in the DFT code (160 atoms): 105 s on one H200.", "HSEsol relaxation and search for lower states, in the DFT code, 2 runs (160 atoms): 59 to 100 s each on one H100."]}